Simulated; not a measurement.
{"formula": "Ra2LaPtO6", "space_group": "Fm-3m", "property": "magnetic ordering temperature, exchange couplings and magnons", "method": {"name": "r²SCAN linear response, with a classical Monte Carlo", "program": "The DFT code and UppASD 6.0.2"}, "notes": ["These values belong to the calculated collinear order, which may well not be the real one, and another order would have others.", "The spins are turned slightly, with all the electrons free to relax, and the energy is mapped on E = −Σ J e·e over pairs of unit vectors, so a positive J favours parallel spins.", "The Curie–Weiss temperature is much rougher than an ordering temperature, and can have the wrong sign where couplings compete.", "A coupling's neighbours are the number of such pairs that an atom of its first site has, on average.", "The values leave out spin–orbit coupling.", "The remaining notes are on the crystal's structure and ground state.", "Nearly all the compounds of Ra from which the hull is built are copies of like elements' compounds, so a missing competing phase is likelier than usual.", "Without a U, r²SCAN can turn an insulating oxide or halide with moments into a metal.", "The magnetic orders were compared without spin–orbit coupling, which is strong on Pt, and can change which is lowest.", "r²SCAN can give a metal moments that are too large, or that the real one lacks, and can choose the wrong order."], "caution": "Some of these results are doubtful; see the notes after them.", "values": {"curie_temperature_K": 168, "mean_field_temperature_K": 215, "curie_weiss_temperature_K": 215, "model_keeps_the_order": true, "magnon_bandwidth_meV": 151, "spin_wave_stiffness_meV_Å2": 631, "exchange_stiffness_pJ_per_m": 1.6, "mean_spins_with_what_they_induce_μB": {"Pt": 1.0}, "chief_couplings": [{"pair": "Pt–Pt", "distance_Å": 6.12, "neighbours": 12, "J_meV": 4.79}, {"pair": "Pt–Pt", "distance_Å": 10.61, "neighbours": 24, "J_meV": -0.12}, {"pair": "Pt–Pt", "distance_Å": 12.25, "neighbours": 12, "J_meV": 0.1}]}, "structure": {"cell": {"a": 8.66}, "sites": [["Ra", "8c", 0.25, 0.25, 0.25], ["La", "4a", 0, 0, 0], ["Pt", "4b", 0.5, 0.5, 0.5], ["O", "24e", 0.2707, 0, 0]], "relaxed_in": "r²SCAN", "starting_structure": "a guess, made by putting other elements into another crystal's structure, with its cell estimated from like compounds, by learned potentials and a fit to DFT's volumes"}, "ground_state": {"method": "r²SCAN", "program": "dft", "energy_above_hull_meV_per_atom": 0, "magnetic_order": "ferromagnetic"}, "notes_on_the_results": {"notes": ["An oxide or a halide without a gap is often a false metal, whose couplings can be far from the real crystal's.", "In this calculation it is a metal.", "All of one atom's couplings add up to: Pt +55.5 meV. The model fades them out between 12 and 24 Å, and each sum is of the faded ones, though the chief couplings are given whole.", "In the model this order is stable against every small turn, so no spiral, canting or other order lies lower.", "Moments this small change their size as they turn, which the model leaves out, so the temperatures may be wrong by a factor of two or more.", "The magnons are from linear spin-wave theory without anisotropy. The higher magnons would be broadened by the electrons' spin flips. The model holds these small moments at a fixed size, so its magnons may be far off.", "The response is on a k-mesh of 512 points, with a smearing of 0.1 eV.", "A metal's distant couplings converge slowly. In our test on 142 metals of up to 16 atoms, by the force theorem, a k-mesh 1.5 times as fine, with the couplings faded out by 36 Å, changed the mean-field temperature by a median 1%. It changed those stiffnesses and magnon speeds that we would give as values by a median 3%, and one in ten by over 14%, and it reversed the order's stability against small turns in 9 of the metals.", "The remaining notes are on the crystal's structure and ground state.", "The Pt ions lie on a symmetry axis and, by a rough count from the net moment, may have their d level partly filled. Uniform strains that split it led to no clearly lower state, but no run started from a Jahn–Teller distortion that alternates from ion to ion. So r²SCAN could have missed a gap that needs such a distortion, or an order of the orbitals or charges.", "Spin–orbit coupling takes the ground state's largest spin moment from 0.35 to 0.20 μB."]}, "run_times": {"this_property": ["r²SCAN single point with exchange couplings (10 atoms, 8×8×8 k-mesh, spin-polarised): 8.5 min on 4 vCPUs (Intel Xeon).", "UppASD, classical Heisenberg Monte Carlo temperature scan with the model's ground state and spin waves (1 spin and 184 couplings per cell, supercells of some thousands of spins): 2.1 min on 2 vCPUs (Intel Xeon).", "Together these used 38 vCPU-minutes."]}}